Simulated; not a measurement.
{"formula": "Mg2MnAl3", "space_group": "Cmcm", "property": "Bader charges", "method": {"name": "r²SCAN, with Bader's analysis of the density", "program": "our DFT code", "known_error": "In our tests on over 100 crystals, our DFT code's and VASP's mean charges of an element differed by 0.01 e in the median, and by about 0.3 e at most, in perchlorates, where our DFT code's match a calculation with all the electrons."}, "notes": ["Sites are numbered by element in the order of the structure's list, and are given only where an element's atoms differ by 0.05 e or more.", "A Bader charge is not an oxidation state: in a salt it's usually smaller, and in an alloy it also counts how the atoms share the space.", "Our own script averages the atoms' charges, and gives any maximum of the density on a bond between two like atoms of a non-metal or metalloid to those atoms.", "Electrons between the atoms, as in an electride, count as an atom's unless the density has a maximum there.", "The remaining notes are on the crystal's structure and ground state.", "r²SCAN can give a metal moments that are too large, or that the real one lacks, and can choose the wrong order."], "structure": {"cell": {"a": 5.369, "b": 8.912, "c": 8.622}, "sites": [["Mg", "8f", 0, 0.3305, 0.0639], ["Mn", "4c", 0, 0.8402, 0.25], ["Al", "4a", 0, 0, 0], ["Al", "8g", 0.242, 0.5913, 0.25]], "relaxed_in": "r²SCAN", "starting_structure": "a guess, made by putting other elements into another crystal's structure, and relaxing or resizing it with learned potentials"}, "values": {"mean_charges_e": {"Mg": 1.54, "Mn": -1.21, "Al": -0.63}, "charges_of_unlike_sites_e": {"Al1": -0.82, "Al2": -0.53}, "mean_basin_volumes_Å3": {"Mg": 6.6, "Mn": 23.1, "Al": 22.3}}, "ground_state": {"method": "r²SCAN", "program": "our DFT code", "energy_above_hull_meV_per_atom": 0, "magnetic_order": "antiferromagnetic"}, "run_times": {"this_property": ["Our DFT code, r²SCAN single point with Bader charges (12 atoms, 500 k-points, spin-polarised): 45 s on 16 vCPUs (AMD EPYC)."]}}